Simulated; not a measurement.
{"formula": "Sr7Ir4O19", "space_group": "P-1", "property": "phonon spectrum", "method": {"name": "harmonic phonons by finite displacements in r²SCAN", "program": "Our DFT code for the forces and phonopy 4.13 for the interpolation, with our own scripts for the force constants and sums", "known_error": "In our tests of r²SCAN, 11 of 136 crystals with a measured structure had an imaginary mode, and in 7 crystals whose lowest mode was at 20i to 73i cm⁻¹, VASP's lay within 9 cm⁻¹ of it."}, "notes": ["The force constants are from frozen waves at 8 distinct wavevectors, on a superlattice that is at least 11 Å across.", "The LO–TO splitting is from Born charges and ε∞ found by perturbation theory in our DFT code with PBEsol+U, on the crystal as relaxed in PBEsol+U, with a U of 2.5 eV on Ir, so the longitudinal modes and the highest frequency are less sure than the rest.", "The optical frequencies at Γ are without the shift of the longitudinal modes.", "The zone's boundary is listed only where a wave doubles the cell.", "The dispersion's lines are in the reciprocal axes of the conventional cell, and run from Γ up to the wave that doubles the primitive cell. A point with * is interpolated, which is least sure for the lowest branches, and can make a real mode imaginary. At ζ = 0 the longitudinal modes have their shift for that direction.", "A negative frequency is an imaginary one.", "Wavevectors q are in the reciprocal axes of the conventional cell.", "The values leave out spin–orbit coupling.", "The remaining notes are on the crystal's structure and ground state.", "With spin–orbit coupling a gap in r²SCAN is usually too narrow, so it needn't be nearer the real one than the gap without.", "The magnetic orders were compared without spin–orbit coupling, which is strong on Ir, and can change which is lowest.", "r²SCAN can choose the wrong magnetic order, or give one to a crystal that really has none."], "caution": "Some of these results are doubtful; see the notes after them.", "structure": {"cell": {"a": 5.528, "b": 7.363, "c": 10.489, "alpha": 97.71, "beta": 90.8, "gamma": 111.53}, "sites": [["Sr", "1a", 0, 0, 0], ["Sr", "2i", 0.087, 0.1628, 0.6634], ["Sr", "2i", 0.2887, 0.5845, 0.9095], ["Sr", "2i", 0.3593, 0.7116, 0.5433], ["Ir", "2i", 0.1695, 0.3376, 0.2801], ["Ir", "2i", 0.4698, 0.9328, 0.179], ["O", "1d", 0.5, 0, 0], ["O", "2i", 0.0072, 0.4964, 0.663], ["O", "2i", 0.1179, 0.2138, 0.4369], ["O", "2i", 0.1248, 0.7696, 0.1323], ["O", "2i", 0.1607, 0.8851, 0.7872], ["O", "2i", 0.1849, 0.397, 0.1108], ["O", "2i", 0.3755, 0.1695, 0.2162], ["O", "2i", 0.3975, 0.2619, 0.8739], ["O", "2i", 0.4524, 0.9084, 0.3546], ["O", "2i", 0.4909, 0.5245, 0.3465]], "relaxed_in": "r²SCAN", "starting_structure": "a guess, made by putting other elements into another crystal's structure, and relaxing or resizing it with learned potentials"}, "values": {"has_imaginary_modes": true, "most_imaginary_frequency_cm-1": -27, "most_imaginary_at": "q = (0, 1/2, 0)", "highest_frequency_cm-1": 781, "optical_frequencies_at_gamma_cm-1": [48, 64, 71, 75, 78, 86, 91, 94, 97, 100, 103, 104, 105, 110, 110, 116, 123, 125, 130, 131, 136, 140, 142, 143, 150, 153, 154, 157, 163, 165, 179, 180, 182, 188, 190, 211, 226, 230, 251, 260, 267, 277, 278, 290, 300, 303, 305, 313, 314, 324, 326, 329, 332, 338, 353, 356, 358, 360, 374, 380, 384, 387, 394, 402, 404, 408, 418, 421, 568, 579, 608, 609, 620, 626, 631, 650, 650, 662, 664, 670, 671, 684, 730, 746, 747, 755, 761], "highest_longitudinal_frequency_at_gamma_cm-1": 777, "frequencies_at_zone_boundary_cm-1": {"q = (0, 1/2, 0)": [-27, 47, 58, 61, 70, 70, 77, 83, 86, 92, 92, 95, 97, 98, 106, 107, 111, 115, 121, 121, 126, 128, 133, 133, 138, 142, 144, 149, 156, 160, 162, 168, 169, 177, 181, 181, 187, 188, 217, 229, 239, 251, 258, 263, 272, 274, 281, 291, 300, 306, 316, 320, 326, 326, 336, 344, 344, 348, 359, 364, 369, 373, 381, 386, 392, 394, 397, 400, 412, 414, 427, 553, 581, 596, 612, 618, 633, 633, 652, 653, 670, 670, 682, 695, 706, 718, 728, 735, 772, 781], "q = (0, 1/2, 1/2)": [-24, 46, 52, 61, 68, 76, 80, 86, 87, 88, 89, 93, 98, 101, 101, 110, 112, 116, 118, 124, 125, 130, 130, 133, 134, 144, 146, 150, 153, 156, 161, 167, 168, 171, 180, 185, 187, 194, 224, 224, 238, 249, 254, 265, 271, 274, 281, 293, 299, 308, 318, 319, 323, 329, 333, 340, 345, 349, 357, 363, 369, 376, 381, 386, 391, 394, 399, 401, 408, 419, 424, 553, 580, 603, 612, 620, 632, 646, 654, 655, 658, 670, 670, 698, 712, 721, 722, 737, 772, 781], "q = (0, 0, 1/2)": [37, 42, 45, 49, 49, 60, 73, 74, 85, 85, 90, 92, 97, 102, 104, 109, 112, 118, 119, 122, 124, 128, 133, 136, 138, 143, 145, 146, 149, 162, 164, 165, 172, 176, 181, 185, 193, 196, 216, 228, 235, 252, 257, 259, 278, 284, 290, 297, 302, 307, 313, 314, 325, 326, 333, 338, 350, 351, 358, 359, 368, 375, 378, 380, 392, 403, 404, 405, 409, 413, 426, 577, 598, 609, 610, 625, 627, 648, 652, 652, 653, 666, 671, 686, 722, 727, 747, 752, 753, 761], "q = (1/2, 1/2, 0)": [49, 71, 73, 76, 76, 83, 85, 88, 91, 93, 97, 99, 106, 106, 107, 111, 114, 114, 118, 119, 126, 129, 130, 136, 139, 143, 147, 152, 153, 159, 164, 166, 171, 182, 185, 193, 200, 218, 221, 229, 238, 252, 253, 255, 271, 286, 299, 308, 313, 314, 315, 319, 329, 332, 343, 344, 349, 350, 359, 363, 367, 372, 380, 388, 389, 399, 401, 405, 406, 411, 424, 558, 583, 595, 616, 621, 624, 630, 639, 649, 663, 682, 696, 708, 723, 724, 727, 735, 749, 762], "q = (1/2, 1/2, 1/2)": [54, 71, 74, 76, 79, 83, 86, 86, 89, 93, 93, 101, 103, 104, 108, 110, 116, 116, 116, 119, 121, 122, 133, 139, 143, 145, 151, 154, 156, 160, 164, 165, 174, 178, 185, 188, 197, 218, 222, 223, 240, 252, 254, 255, 271, 291, 300, 304, 313, 314, 315, 318, 329, 335, 337, 344, 350, 354, 356, 362, 368, 370, 383, 383, 391, 396, 402, 405, 409, 415, 422, 556, 584, 597, 614, 619, 623, 641, 642, 651, 659, 680, 698, 699, 723, 726, 731, 734, 750, 762], "q = (1/2, 0, 1/2)": [64, 68, 76, 79, 81, 84, 86, 89, 89, 93, 95, 99, 99, 103, 106, 110, 113, 116, 122, 123, 125, 128, 137, 138, 142, 148, 149, 149, 160, 162, 168, 169, 172, 177, 179, 187, 198, 212, 223, 226, 238, 246, 258, 261, 268, 286, 295, 301, 312, 314, 314, 319, 330, 334, 341, 343, 349, 354, 358, 360, 362, 364, 386, 394, 395, 398, 401, 402, 410, 411, 420, 556, 585, 596, 597, 620, 634, 640, 644, 654, 658, 674, 699, 704, 713, 727, 733, 736, 749, 757], "q = (1/2, 0, 0)": [65, 68, 72, 82, 82, 84, 86, 87, 90, 93, 95, 99, 103, 104, 110, 111, 114, 116, 119, 121, 128, 129, 130, 135, 140, 142, 152, 154, 155, 162, 164, 168, 170, 178, 183, 190, 198, 212, 224, 228, 241, 249, 253, 260, 268, 292, 299, 301, 309, 312, 314, 316, 329, 330, 332, 351, 351, 355, 356, 359, 362, 367, 389, 392, 395, 396, 402, 404, 406, 409, 423, 558, 585, 596, 598, 608, 638, 640, 643, 647, 663, 676, 697, 710, 714, 726, 731, 733, 751, 757]}, "dispersion_cm-1": {"(ζ, 0, 0)": {"ζ = 0": [0, 0, 0, 49, 64, 71, 77, 78, 87, 91, 95, 98, 100, 104, 105, 105, 110, 112, 116, 123, 125, 130, 136, 139, 140, 143, 146, 150, 154, 156, 157, 163, 168, 179, 180, 182, 189, 190, 212, 226, 230, 251, 260, 267, 278, 278, 291, 300, 303, 312, 314, 316, 326, 329, 332, 337, 346, 353, 356, 358, 371, 374, 380, 384, 387, 395, 402, 405, 408, 418, 422, 569, 579, 609, 611, 621, 626, 643, 650, 651, 662, 670, 671, 683, 701, 730, 747, 748, 755, 763], "ζ = 1/4*": [41, 47, 59, 71, 76, 78, 81, 87, 90, 95, 96, 99, 103, 103, 106, 109, 113, 116, 118, 119, 125, 128, 130, 137, 138, 141, 147, 153, 155, 159, 162, 165, 169, 175, 183, 188, 194, 196, 217, 231, 236, 251, 258, 264, 270, 287, 290, 301, 307, 312, 316, 321, 322, 331, 337, 339, 346, 353, 358, 361, 371, 374, 380, 385, 391, 392, 404, 405, 408, 417, 421, 561, 582, 600, 604, 613, 631, 641, 645, 653, 662, 671, 680, 706, 710, 724, 735, 743, 753, 763], "ζ = 1/2": [65, 68, 72, 82, 82, 84, 86, 87, 90, 93, 95, 99, 103, 104, 110, 111, 114, 116, 119, 121, 128, 129, 130, 135, 140, 142, 152, 154, 155, 162, 164, 168, 170, 178, 183, 190, 198, 212, 224, 228, 241, 249, 253, 260, 268, 292, 299, 301, 309, 312, 314, 316, 329, 330, 332, 351, 351, 355, 356, 359, 362, 367, 389, 392, 395, 396, 402, 404, 406, 409, 423, 558, 585, 596, 598, 608, 638, 640, 643, 647, 663, 676, 697, 710, 714, 726, 731, 733, 751, 757]}, "(0, ζ, 0)": {"ζ = 0": [0, 0, 0, 48, 65, 71, 76, 78, 87, 91, 95, 100, 100, 104, 105, 106, 110, 111, 117, 123, 125, 130, 131, 136, 140, 143, 147, 151, 154, 157, 158, 164, 166, 179, 181, 182, 189, 190, 211, 226, 230, 251, 260, 267, 277, 278, 292, 300, 303, 305, 313, 314, 324, 329, 329, 337, 338, 353, 356, 358, 374, 374, 380, 384, 388, 396, 402, 404, 408, 418, 425, 569, 579, 609, 610, 623, 626, 633, 650, 654, 662, 667, 671, 679, 697, 730, 747, 748, 755, 777], "ζ = 1/4*": [21, 36, 38, 57, 65, 72, 77, 79, 87, 90, 92, 94, 98, 102, 104, 109, 111, 112, 120, 122, 124, 129, 131, 134, 140, 143, 145, 152, 154, 156, 160, 166, 169, 176, 181, 184, 187, 189, 214, 228, 235, 251, 256, 267, 274, 275, 286, 293, 305, 308, 313, 315, 321, 328, 335, 338, 343, 351, 357, 360, 371, 374, 381, 386, 389, 395, 400, 403, 410, 416, 426, 558, 581, 600, 613, 620, 630, 633, 651, 654, 668, 670, 672, 690, 703, 714, 738, 745, 765, 780], "ζ = 1/2": [-27, 47, 58, 61, 70, 70, 77, 83, 86, 92, 92, 95, 97, 98, 106, 107, 111, 115, 121, 121, 126, 128, 133, 133, 138, 142, 144, 149, 156, 160, 162, 168, 169, 177, 181, 181, 187, 188, 217, 229, 239, 251, 258, 263, 272, 274, 281, 291, 300, 306, 316, 320, 326, 326, 336, 344, 344, 348, 359, 364, 369, 373, 381, 386, 392, 394, 397, 400, 412, 414, 427, 553, 581, 596, 612, 618, 633, 633, 652, 653, 670, 670, 682, 695, 706, 718, 728, 735, 772, 781]}, "(0, 0, ζ)": {"ζ = 0": [0, 0, 0, 48, 64, 71, 75, 78, 87, 91, 95, 99, 100, 104, 105, 105, 110, 112, 118, 123, 125, 130, 131, 136, 140, 142, 144, 152, 154, 155, 157, 165, 176, 179, 182, 182, 190, 194, 211, 226, 230, 251, 260, 267, 277, 278, 290, 300, 303, 305, 313, 314, 324, 329, 331, 337, 350, 353, 357, 358, 365, 374, 380, 384, 388, 401, 402, 404, 408, 418, 423, 579, 595, 609, 609, 625, 626, 644, 650, 650, 662, 666, 671, 684, 699, 730, 747, 748, 755, 761], "ζ = 1/4*": [23, 24, 39, 48, 59, 63, 69, 79, 85, 86, 91, 97, 101, 103, 107, 109, 112, 115, 119, 120, 124, 128, 132, 134, 138, 144, 146, 147, 152, 158, 161, 166, 174, 178, 179, 184, 193, 194, 213, 227, 232, 251, 258, 263, 277, 281, 290, 299, 301, 306, 313, 314, 324, 327, 332, 338, 350, 353, 358, 358, 366, 374, 380, 381, 391, 402, 403, 404, 408, 416, 425, 578, 596, 608, 610, 626, 626, 646, 649, 651, 659, 666, 671, 685, 708, 731, 747, 749, 755, 761], "ζ = 1/2": [37, 42, 45, 49, 49, 60, 73, 74, 85, 85, 90, 92, 97, 102, 104, 109, 112, 118, 119, 122, 124, 128, 133, 136, 138, 143, 145, 146, 149, 162, 164, 165, 172, 176, 181, 185, 193, 196, 216, 228, 235, 252, 257, 259, 278, 284, 290, 297, 302, 307, 313, 314, 325, 326, 333, 338, 350, 351, 358, 359, 368, 375, 378, 380, 392, 403, 404, 405, 409, 413, 426, 577, 598, 609, 610, 625, 627, 648, 652, 652, 653, 666, 671, 686, 722, 727, 747, 752, 753, 761]}}, "density_of_states": {"bin_width_cm-1": 40, "percent_of_modes": [1, 6, 15, 12, 9, 4, 5, 7, 9, 8, 5, 0, 0, 1, 2, 4, 5, 3, 4, 1], "percent_imaginary": 0.1}, "mean_frequency_cm-1": null, "zero_point_energy_meV_per_atom": null, "vibrational_entropy_J_per_K_mol_atoms": null, "isochoric_heat_capacity_J_per_K_mol_atoms": null}, "ground_state": {"method": "r²SCAN", "program": "our DFT code", "energy_above_hull_meV_per_atom": 0, "magnetic_order": "antiferromagnetic"}, "notes_on_the_results": {"notes": ["There are imaginary modes at 2 of the 8 wavevectors that were calculated. The lowest calculated mode is 27i cm⁻¹ at q = (0, 1/2, 0). It has 83% of its kinetic energy on O. O moves furthest. So the crystal would distort at 0 K, unless zero-point motion prevents it. Heat can make such a structure stable, which harmonic phonons can't show.", "The sums over the modes don't count as values, since they need every mode to be real. With every imaginary mode taken as a real one of the same size, the sums over the zone give a mean frequency of 314 cm⁻¹, a zero-point energy of 58.5 meV per atom, and at 298 K an entropy of 23.8 and a heat capacity of 20.0 J/(K·mol of atoms). The lowest gap in the spectrum runs from 427 to 553 cm⁻¹.", "The forces are those of its calculated antiferromagnetic order at 0 K.", "The remaining notes are on the crystal's structure and ground state.", "The crystal's relaxation began in space group C2/m with 30 atoms in the primitive cell, and didn't keep that symmetry.", "The ground state's band edges weren't searched for again with spin–orbit coupling, so its gap with that may be too wide.", "Without a U, the gap in r²SCAN of a compound with moments on an open d shell can be several times too narrow."]}, "run_times": {"this_property": ["Our DFT code, r²SCAN single point, 421 runs (spin-polarised): from 89 s (60 atoms, 96 k-points) to 6.4 min (120 atoms, 48 k-points) on 16 vCPUs (AMD EPYC), summing to 28 h.", "Our DFT code, PBEsol+U single point, 2 runs (60 atoms, spin-polarised): 14 s (12 k-points) and 63 s (64 k-points) on 16 vCPUs (AMD EPYC).", "Our DFT code, PBEsol+U relaxation (60 atoms, 36 k-points, spin-polarised, 7 steps): 1.8 min on 16 vCPUs (AMD EPYC).", "Our DFT code, PBEsol+U single point with band energies, 2 runs (60 atoms, 64 k-points, spin-polarised): 2.2 min (bands at 67 k-points) and 3.0 min (bands at 113 k-points) on 16 vCPUs (AMD EPYC).", "Our DFT code, PBEsol+U DFPT permittivity and Born charges with their ground state (60 atoms, 64 k-points, further k-points of its own for the field's response, spin-polarised): 16 min on 16 vCPUs (AMD EPYC).", "phonopy, phonon spectrum and thermal properties from given force constants (30 atoms): 18 s on 4 vCPUs (AMD EPYC).", "phonopy, phonon density of states from given force constants (30 atoms): 7 s on 4 vCPUs (AMD EPYC).", "phonopy, phonon dispersion from given force constants (30 atoms): 2 s on 4 vCPUs (AMD EPYC).", "Together these used 460 vCPU-hours."]}}